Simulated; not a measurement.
{"material": "R-3m SnSb₂Te₄(0001) on R-3 NiTiO₃(0001)", "family": "junctions of semiconductors and insulators", "design": {"substrate": "NiTiO3", "film": "SnSb2Te4", "fit": 1}, "method": "One abrupt interface between two stoichiometric slabs in vacuum, at 0 K, with the film strained to the substrate. Indices are on the axes of each space group's standard setting. Each crystal was relaxed beforehand in r²SCAN+rVV10 in VASP. The learned potential PET-MAD ranked its faces and endings, and with D3 chose the arrangement, and but for magnetic metals and some other magnets set the film's thinning and inner displacements and each slab's far face, which DFT holds as they are. r²SCAN+rVV10 in our DFT code (PAW, 480 eV, dipole correction) relaxed up to 6 Å on each side of the interface, and the same atoms of each slab alone, for up to three pairs of endings. The values are those of the pair with the highest work of separation less the cost of its two cuts, which is the potential's less what the bare slabs gain in DFT. Band edges are those of the unstrained bulk crystals in HSE06, plus any spin–orbit shift from r²SCAN in VASP, lined up by the atoms' potentials in each slab's middle, and followed to the interface along any field there.", "check_against_measurements": {"summary": "The valence offsets were compared with published measurements on 103 pairs, whatever face was measured, and the conduction offsets on 40, many of them derived from measured gaps. They were 0.91 and 0.93 eV off (root mean square). Half of the valence offsets were within 0.38 eV, but 19 missed by over 1 eV, and the worst by 3.9 eV. Sorted afterwards, those with a face that is said to be made neutral by a partly filled plane, or with a warning of a field, did no better than predicting no change, and those with a gap of over 6 eV were about 1.2 eV off. The work and the dipole are unchecked. About a fifth of the library was added after this comparison: most of its magnets, ordered alloys and semimetals, every crystal of over 24 atoms, and those with Pr, Nd or a noble gas.", "properties": {"valence offset": {"bar": "missed, with a mean error in a change of 0.92 eV, against a bar of 0.35 and 1.76 for predicting no change", "least_change_taken_as_resolved": "0.95 eV"}, "conduction offset": {"bar": "missed, with a mean error in a change of 0.70 eV, against a bar of 0.35 and 1.42 for predicting no change", "least_change_taken_as_resolved": "0.95 eV"}}}, "known_limit": "Our DFT code often warns that a k-mesh, which is shifted off Γ, lacks the crystal's symmetry. For 107 bulk crystals with that warning, the HSE06 gaps were within 0.1 eV of VASP's. Its effect on the slabs is untested.", "warnings": ["Spin–orbit coupling may close or invert SnSb₂Te₄'s gap, which these edges don't allow for, so they may be out by a few tenths of an eV.", "HSE06 can miss a magnet's gap by over 1 eV. It makes those of iron(III)'s and chromium(III)'s oxides too wide, and those of manganese(II)'s compounds too narrow.", "Nothing tests how far the two crystals would react in time, or whether this interface could be grown. Other faces, endings or oxygen contents can give very different values."], "substrate": {"formula": "NiTiO3", "space_group": "R-3", "lattice_lengths_A": [5.018, 5.018, 13.658], "face": "(0001)", "cells_in_the_ending": 1, "outer_planes_before_relaxing": "Ni, O₃ at 0.9 Å, Ti at 1.7 Å, Ti at 2.4 Å", "on_the_relaxed_bare_face": "each element's outermost atom lies at a depth of 0.0 Å for Ni, 0.5 Å for O and 1.3 Å for Ti", "hse06_gap_eV": 4.17, "r2scan_rvv10_gap_without_spin_orbit_coupling_eV": 2.34, "spin_orbit_coupling_included": false, "bare_ionisation_energy_eV": 6.54, "bare_electron_affinity_eV": 2.37}, "film": {"formula": "SnSb2Te4", "space_group": "R-3m", "lattice_lengths_A": [4.333, 4.333, 42.31], "face": "(0001)", "cells_in_the_ending": 1, "outer_planes_before_relaxing": "Te, Sb at 1.7 Å", "on_the_relaxed_bare_face": "each element's outermost atom lies at a depth of 0.0 Å for Te, 1.7 Å for Sb and 5.5 Å for Sn", "note": "The lattice lengths are the unstrained crystal's, and the bare levels the strained film's.", "hse06_gap_eV": 0.22, "r2scan_rvv10_gap_without_spin_orbit_coupling_eV": 0.43, "spin_orbit_coupling_included": true, "bare_ionisation_energy_eV": 4.81, "bare_electron_affinity_eV": 4.59}, "fit": "4 cells of SnSb₂Te₄(0001) on 3 of NiTiO₃(0001), with [11-20] along [10-10], in 65.4 Å² and 176 atoms; the film is strained by +0.3% and +0.3% in the plane and −0.4% along its normal", "values": {"valence_offset_eV": 1.3, "conduction_offset_eV": -2.65, "work_of_separation_J_per_m2": 0.47, "shortest_distance_across_A": 2.93, "interface_dipole_eV": -0.42, "alignment": "straddling (type I), with the lower conduction edge in SnSb₂Te₄ and the higher valence edge in SnSb₂Te₄"}, "standard_errors": {}, "definitions": {"valence_offset_eV": "The film's valence edge less the substrate's.", "conduction_offset_eV": "The film's conduction edge less the substrate's.", "work_of_separation_J_per_m2": "The energy to part the interface into two relaxed slabs, with the film still strained.", "shortest_distance_across_A": "The shortest distance between an atom of the substrate and one of the film.", "interface_dipole_eV": "How far joining raises the film's levels against the substrate's, from where a common vacuum level puts them."}, "search": ["the learned potential PET-MAD, with D3's dispersion, relaxed 32 placings, and has a work of separation of 0.49 J/m² for this one", "NiTiO₃ ends, before relaxing and in one cell of its face, in Ni, O₃ at 0.9 Å, Ti at 1.7 Å, Ti at 2.4 Å", "SnSb₂Te₄ ends, before relaxing and in one cell of its face, in Te, Sb at 1.7 Å", "the potential has no spin, and was given Mg in place of Ni"], "other_endings": [], "bonding": "shortest distance across 2.93 Å (Te–Ni, the film's atom first); contacts within 1.17 times their covalent radii and 0.7 Å of both atoms' shortest: Te–Ni 4.6 per nm² at 2.93–2.94 Å", "magnetism": ["bulk NiTiO₃ is antiferromagnetic, with 1.6 µB on Ni, which came lowest from 8 collinear starts in VASP's r²SCAN before it was relaxed, by 3 meV for each magnetic atom; longer and non-collinear orders weren't tried, and the real crystal's may differ", "in our DFT code's spheres, which differ from VASP's, its magnetic atoms nearest the interface have 1.5 µB on Ni, against 1.5 µB on Ni at the bare face; inside the slab they have 1.6 µB on Ni", "NiTiO₃'s cells are counted as magnetic ones, and its slab's moments needn't cancel", "with spins started as in the bulk, the joined cell has 0.0 µB, and its parts 0.0"], "moments_of_the_structures_atoms_bohr_magnetons": [1.55, 0.08, 0.08, 0.08, 0.01, -0.04, -0.07, -0.07, -0.07, -1.62, -1.63, -0.07, -0.07, -0.07, -0.04, 0.05, 0.07, 0.07, 0.07, 1.62, 1.62, 0.07, 0.07, 0.07, 0.05, -0.04, -0.07, -0.07, -0.07, -1.62, -1.62, -0.07, -0.07, -0.07, -0.04, 0.01, 0.08, 0.08, 0.08, 1.51, 1.55, 0.08, 0.08, 0.08, 0.01, -0.04, -0.07, -0.07, -0.07, -1.62, -1.63, -0.07, -0.07, -0.07, -0.04, 0.05, 0.07, 0.07, 0.07, 1.62, 1.62, 0.07, 0.07, 0.07, 0.05, -0.04, -0.07, -0.07, -0.07, -1.62, -1.62, -0.07, -0.07, -0.07, -0.04, 0.01, 0.08, 0.08, 0.08, 1.51, 1.55, 0.08, 0.08, 0.08, 0.01, -0.04, -0.07, -0.07, -0.07, -1.62, -1.63, -0.07, -0.07, -0.07, -0.04, 0.05, 0.07, 0.07, 0.07, 1.62, 1.62, 0.07, 0.07, 0.07, 0.05, -0.04, -0.07, -0.07, -0.07, -1.62, -1.62, -0.07, -0.07, -0.07, -0.04, 0.01, 0.08, 0.08, 0.08, 1.51, 0.0, -0.0, -0.0, -0.0, 0.0, -0.0, 0.0, -0.0, -0.0, 0.0, -0.0, 0.0, -0.0, 0.01, -0.0, -0.0, 0.0, -0.0, 0.0, -0.0, 0.0, -0.0, -0.0, 0.0, -0.0, 0.0, -0.0, 0.0, -0.0, -0.0, -0.0, -0.0, 0.0, -0.0, 0.0, -0.0, -0.0, 0.0, -0.0, 0.0, -0.0, 0.01, -0.0, -0.0, 0.0, -0.0, -0.0, -0.0, 0.0, -0.0, -0.0, 0.0, -0.0, 0.0, -0.0, 0.01], "structure": {"cell_A": [[7.528, 4.346, 0.0], [-7.528, 4.346, 0.0], [0.0, 0.0, 60.48]], "symbols": "Ni O O O Ti Ti O O O Ni Ni O O O Ti Ti O O O Ni Ni O O O Ti Ti O O O Ni Ni O O O Ti Ti O O O Ni Ni O O O Ti Ti O O O Ni Ni O O O Ti Ti O O O Ni Ni O O O Ti Ti O O O Ni Ni O O O Ti Ti O O O Ni Ni O O O Ti Ti O O O Ni Ni O O O Ti Ti O O O Ni Ni O O O Ti Ti O O O Ni Ni O O O Ti Ti O O O Ni Te Sb Te Sn Te Sb Te Te Sb Te Sn Te Sb Te Te Sb Te Sn Te Sb Te Te Sb Te Sn Te Sb Te Te Sb Te Sn Te Sb Te Te Sb Te Sn Te Sb Te Te Sb Te Sn Te Sb Te Te Sb Te Sn Te Sb Te", "substrate_atoms": 120, "positions_from_the_learned_potential_A": [[-0.0, 5.8, 7.9], [-3.39, 3.08, 8.26], [1.85, 5.75, 8.26], [-5.99, 4.21, 8.26], [2.51, 7.24, 9.09], [2.51, 4.35, 9.59], [-4.18, 4.21, 10.47], [3.23, 5.86, 10.46], [0.95, 7.32, 10.47], [-0.0, 5.8, 11.43], [-5.02, 2.9, 11.95], [-0.82, 4.49, 12.89], [-0.72, 7.16, 12.89], [1.54, 5.74, 12.89], [0.0, 8.69, 13.69], [-0.0, 5.79, 14.3], [-1.69, 5.65, 15.1], [0.72, 7.33, 15.1], [0.97, 4.4, 15.1], [2.51, 7.24, 16.05], [2.51, 4.35, 16.5], [1.69, 5.94, 17.45], [-5.74, 4.26, 17.45], [-3.48, 2.84, 17.45], [0.0, 5.79, 18.24], [2.51, 7.24, 18.86], [0.82, 7.1, 19.65], [0.72, 4.43, 19.65], [-1.54, 5.85, 19.65], [7.53, 4.35, 20.6], [0.0, 5.79, 21.15], [-3.36, 3.04, 22.08], [1.81, 5.74, 22.08], [-5.97, 4.25, 22.08], [2.51, 7.24, 22.98], [2.52, 4.35, 23.44], [-4.15, 4.2, 24.29], [3.2, 5.84, 24.29], [0.94, 7.34, 24.29], [-0.01, 5.77, 24.82], [2.51, 1.45, 7.9], [-0.88, 7.43, 8.26], [-3.17, 5.75, 8.26], [4.05, 4.21, 8.26], [5.02, 2.9, 9.09], [-2.51, 4.35, 9.59], [5.86, 4.21, 10.47], [-1.79, 5.86, 10.46], [3.46, 2.97, 10.47], [2.51, 1.45, 11.43], [5.02, 2.9, 11.95], [-5.84, 4.49, 12.89], [1.79, 2.81, 12.89], [-3.48, 5.74, 12.89], [2.51, 4.35, 13.69], [2.51, 1.45, 14.3], [0.82, 1.31, 15.1], [3.23, 2.98, 15.1], [-4.05, 4.4, 15.1], [-2.51, 7.24, 16.05], [-2.51, 4.35, 16.5], [-3.33, 5.94, 17.45], [4.3, 4.26, 17.45], [-0.97, 7.19, 17.45], [-5.02, 5.79, 18.24], [5.02, 2.9, 18.86], [3.33, 2.76, 19.65], [-4.3, 4.43, 19.65], [0.97, 1.51, 19.65], [2.51, 4.35, 20.6], [2.5, 1.45, 21.15], [-0.85, 7.39, 22.05], [-3.21, 5.73, 22.05], [4.06, 4.26, 22.05], [-2.51, 7.24, 22.94], [-2.52, 4.35, 23.44], [5.88, 4.19, 24.24], [-1.83, 5.85, 24.24], [3.47, 3.0, 24.24], [2.49, 1.47, 24.82], [5.02, 5.8, 7.9], [1.62, 3.08, 8.26], [-0.66, 1.4, 8.26], [-0.97, 4.21, 8.26], [-0.0, 2.9, 9.09], [-0.0, 8.69, 9.59], [0.84, 4.21, 10.47], [0.72, 1.51, 10.46], [-1.56, 2.97, 10.47], [-2.51, 1.45, 11.43], [-0.0, 2.9, 11.95], [4.2, 4.49, 12.89], [-3.23, 2.81, 12.89], [-0.97, 1.39, 12.89], [-2.51, 4.35, 13.69], [-2.51, 1.45, 14.3], [3.33, 5.65, 15.1], [-1.79, 2.98, 15.1], [5.99, 4.4, 15.1], [0.0, 2.9, 16.05], [7.53, 4.35, 16.5], [-0.82, 1.59, 17.45], [-0.72, 4.26, 17.45], [1.54, 2.84, 17.45], [-2.51, 1.45, 18.24], [-0.0, 2.9, 18.86], [-1.69, 2.76, 19.65], [5.74, 4.43, 19.65], [3.48, 5.85, 19.65], [-2.51, 4.35, 20.6], [-2.51, 1.45, 21.15], [1.65, 3.05, 22.07], [-0.7, 1.39, 22.07], [-0.96, 4.25, 22.07], [0.0, 2.9, 22.97], [-0.0, 8.68, 23.44], [0.9, 4.18, 24.29], [0.66, 1.48, 24.29], [-1.55, 3.04, 24.29], [-2.48, 1.45, 24.82], [-3.78, 5.05, 52.58], [2.49, 2.88, 50.92], [-2.53, 7.22, 48.94], [-3.78, 5.05, 47.08], [2.49, 2.87, 45.2], [-2.53, 7.22, 43.23], [-3.78, 5.05, 41.58], [2.49, 2.87, 38.52], [-2.53, 7.22, 36.86], [-3.78, 5.05, 34.9], [2.49, 2.87, 33.02], [-2.53, 7.22, 31.13], [-3.9, 5.07, 29.2], [-1.19, 5.06, 27.52], [-0.02, 7.22, 52.58], [6.25, 5.05, 50.92], [-6.29, 5.05, 48.94], [-0.02, 7.22, 47.08], [6.25, 5.05, 45.2], [-6.29, 5.05, 43.23], [-0.02, 7.22, 41.58], [6.25, 5.05, 38.52], [-6.29, 5.05, 36.86], [-0.02, 7.22, 34.9], [6.25, 5.05, 33.02], [-6.26, 5.05, 31.12], [0.04, 7.11, 29.2], [2.49, 7.23, 27.49], [-0.02, 2.87, 52.58], [-1.27, 5.05, 50.92], [1.23, 5.05, 48.94], [-0.02, 2.87, 47.08], [-1.27, 5.05, 45.2], [1.24, 5.05, 43.23], [-0.02, 2.87, 41.58], [-1.27, 5.05, 38.52], [1.24, 5.05, 36.86], [-0.02, 2.87, 34.9], [-1.27, 5.05, 33.02], [1.21, 5.08, 31.12], [-0.02, 2.88, 29.13], [2.45, 2.81, 27.53], [3.74, 5.05, 52.58], [2.49, 7.22, 50.92], [-2.53, 2.87, 48.94], [3.74, 5.05, 47.08], [2.49, 7.22, 45.2], [-2.53, 2.87, 43.23], [3.74, 5.05, 41.58], [2.49, 7.22, 38.52], [-2.53, 2.87, 36.86], [3.74, 5.05, 34.9], [2.49, 7.22, 33.02], [-2.54, 2.84, 31.13], [3.82, 5.14, 29.2], [-1.32, 0.77, 27.53]], "relaxed_positions_A": [[-0.0, 5.8, 7.9], [-3.39, 3.08, 8.26], [1.85, 5.75, 8.26], [-5.99, 4.21, 8.26], [2.51, 7.24, 9.09], [2.51, 4.35, 9.59], [-4.18, 4.21, 10.47], [3.23, 5.86, 10.46], [0.95, 7.32, 10.47], [-0.0, 5.8, 11.43], [-5.02, 2.9, 11.95], [-0.82, 4.49, 12.89], [-0.72, 7.16, 12.89], [1.54, 5.74, 12.89], [0.0, 8.69, 13.69], [0.0, 5.79, 14.3], [-1.69, 5.65, 15.1], [0.72, 7.33, 15.1], [0.97, 4.4, 15.1], [2.51, 7.24, 16.05], [2.51, 4.35, 16.5], [1.69, 5.94, 17.45], [-5.74, 4.26, 17.45], [-3.48, 2.84, 17.45], [0.0, 5.79, 18.24], [2.51, 7.24, 18.86], [0.82, 7.1, 19.65], [0.72, 4.43, 19.65], [-1.54, 5.85, 19.65], [7.53, 4.35, 20.61], [0.0, 5.79, 21.06], [-3.35, 3.03, 22.03], [1.79, 5.73, 22.03], [-5.97, 4.27, 22.03], [2.51, 7.24, 22.9], [2.51, 4.35, 23.39], [-4.18, 4.25, 24.22], [3.26, 5.84, 24.23], [0.92, 7.3, 24.22], [-0.01, 5.79, 24.8], [2.51, 1.45, 7.9], [-0.88, 7.43, 8.26], [-3.17, 5.75, 8.26], [4.05, 4.21, 8.26], [5.02, 2.9, 9.09], [-2.51, 4.35, 9.59], [5.86, 4.21, 10.47], [-1.79, 5.86, 10.46], [3.46, 2.97, 10.47], [2.51, 1.45, 11.43], [5.02, 2.9, 11.95], [-5.84, 4.49, 12.89], [1.79, 2.81, 12.89], [-3.48, 5.74, 12.89], [2.51, 4.35, 13.69], [2.51, 1.45, 14.3], [0.82, 1.31, 15.1], [3.23, 2.98, 15.1], [-4.05, 4.4, 15.1], [-2.51, 7.24, 16.05], [-2.51, 4.35, 16.5], [-3.33, 5.94, 17.45], [4.3, 4.26, 17.45], [-0.97, 7.19, 17.45], [-5.02, 5.79, 18.24], [5.02, 2.9, 18.86], [3.33, 2.76, 19.65], [-4.3, 4.43, 19.65], [0.97, 1.51, 19.65], [2.51, 4.35, 20.61], [2.51, 1.45, 21.06], [-0.83, 7.38, 22.01], [-3.23, 5.73, 22.01], [4.06, 4.28, 22.01], [-2.51, 7.24, 22.87], [-2.51, 4.35, 23.39], [5.86, 4.22, 24.19], [-1.78, 5.85, 24.19], [3.45, 2.97, 24.19], [2.51, 1.47, 24.79], [5.02, 5.8, 7.9], [1.62, 3.08, 8.26], [-0.66, 1.4, 8.26], [-0.97, 4.21, 8.26], [-0.0, 2.9, 9.09], [-0.0, 8.69, 9.59], [0.84, 4.21, 10.47], [0.72, 1.51, 10.46], [-1.56, 2.97, 10.47], [-2.51, 1.45, 11.43], [-0.0, 2.9, 11.95], [4.2, 4.49, 12.89], [-3.23, 2.81, 12.89], [-0.97, 1.39, 12.89], [-2.51, 4.35, 13.69], [-2.51, 1.45, 14.3], [3.33, 5.65, 15.1], [-1.79, 2.98, 15.1], [5.99, 4.4, 15.1], [0.0, 2.9, 16.05], [7.53, 4.35, 16.5], [-0.82, 1.59, 17.45], [-0.72, 4.26, 17.45], [1.54, 2.84, 17.45], [-2.51, 1.45, 18.24], [0.0, 2.9, 18.86], [-1.69, 2.76, 19.65], [5.74, 4.43, 19.65], [3.48, 5.85, 19.65], [-2.51, 4.35, 20.61], [-2.51, 1.45, 21.06], [1.66, 3.03, 22.03], [-0.71, 1.39, 22.03], [-0.95, 4.27, 22.03], [0.0, 2.9, 22.91], [0.0, 8.69, 23.39], [0.86, 4.23, 24.24], [0.73, 1.49, 24.24], [-1.59, 2.98, 24.24], [-2.5, 1.44, 24.79], [-3.79, 5.05, 52.5], [2.49, 2.88, 50.84], [-2.53, 7.22, 48.86], [-3.79, 5.05, 47.0], [2.49, 2.88, 45.12], [-2.53, 7.22, 43.15], [-3.79, 5.05, 41.5], [2.49, 2.88, 38.44], [-2.53, 7.22, 36.79], [-3.79, 5.05, 34.82], [2.49, 2.88, 32.94], [-2.51, 7.23, 31.07], [-3.91, 5.05, 29.11], [-1.18, 5.05, 27.38], [-0.02, 7.22, 52.5], [6.25, 5.05, 50.84], [-6.3, 5.05, 48.86], [-0.02, 7.22, 47.0], [6.25, 5.05, 45.12], [-6.3, 5.05, 43.15], [-0.02, 7.22, 41.5], [6.25, 5.05, 38.44], [-6.3, 5.05, 36.79], [-0.02, 7.22, 34.82], [6.25, 5.05, 32.94], [-6.26, 5.06, 31.06], [-0.02, 7.14, 29.09], [2.51, 7.23, 27.4], [-0.02, 2.88, 52.5], [-1.28, 5.05, 50.84], [1.23, 5.05, 48.86], [-0.02, 2.88, 47.0], [-1.28, 5.05, 45.12], [1.23, 5.05, 43.15], [-0.02, 2.88, 41.5], [-1.28, 5.05, 38.44], [1.23, 5.05, 36.79], [-0.02, 2.88, 34.82], [-1.28, 5.05, 32.94], [1.23, 5.07, 31.06], [-0.04, 2.88, 29.03], [2.48, 2.81, 27.4], [3.74, 5.05, 52.5], [2.49, 7.23, 50.84], [-2.53, 2.88, 48.86], [3.74, 5.05, 47.0], [2.49, 7.22, 45.12], [-2.53, 2.88, 43.15], [3.74, 5.05, 41.5], [2.49, 7.22, 38.44], [-2.53, 2.88, 36.79], [3.74, 5.05, 34.82], [2.49, 7.22, 32.94], [-2.52, 2.85, 31.06], [3.77, 5.12, 29.09], [-1.29, 0.76, 27.39]], "largest_force_eV_per_A": 0.077}, "run_times": ["structure search with the learned potential PET-MAD and D3 (176 atoms): 274 s on 16 vCPUs (Intel Xeon).", "r²SCAN+rVV10 potentials and edges of a bulk crystal in our DFT code, 2 runs (7 to 20 atoms): 6 to 50 s each on 16 vCPUs (AMD EPYC, Intel Xeon).", "HSE06 band edges of a bulk crystal in our DFT code (20 atoms): 26 s on 60 vCPUs (Intel Xeon).", "HSE06 band edges of a bulk crystal in our DFT code (7 atoms): 11 s on 16 vCPUs (AMD EPYC).", "r²SCAN+rVV10 relaxation of a slab in our DFT code, 3 runs (56 to 176 atoms): 85 to 2,458 s each on 16 vCPUs (AMD EPYC, Intel Xeon).", "r²SCAN+rVV10 single point of a slab in our DFT code (176 atoms): 1,170 s on 60 vCPUs (Intel Xeon).", "r²SCAN+rVV10 single point of a slab in our DFT code, 2 runs (56 to 120 atoms): 52 to 228 s each on 16 vCPUs (AMD EPYC)."]}